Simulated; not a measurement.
{"formula": "FrTmHgSe3", "space_group": "Cmcm", "property": "effective masses", "method": {"name": "r²SCAN+rVV10 without spin–orbit coupling or phonons, as the bare bands' conductivity masses, averaged over each edge's carriers at 300 K", "program": "Our DFT code and BoltzTraP2 26.3.1", "known_error": "We have no test with 4f electrons in the core, and in our tests against HSE06 with spin–orbit coupling, r²SCAN's mean masses were 8% off for the electrons of 12 semiconductors and 13% off for the holes of nine, which were mostly too light."}, "notes": ["A carrier's mass is the harmonic mean over directions.", "The distance to the next band is the least at one k-point, among the states within 0.1 eV of the edge.", "Spin–orbit coupling on its heavy atoms can change the masses markedly.", "Real 4f levels, which are left out, can lie within the gap, and then take the place of a band edge.", "The remaining notes are on the crystal's structure and ground state.", "Nearly all the compounds of Fr from which the hull is built are copies of like elements' compounds, so a missing competing phase is likelier than usual.", "Tm is calculated as trivalent, with its 4f electrons held in the core, so their moment and levels are left out. Its PAW file is pslibrary's, regenerated with an added f projector that was set by agreement with VASP.", "Tm's empty 4f level may really lie below the conduction band, and narrow the gap.", "The gap in r²SCAN+rVV10 is typically 20 to 30% too narrow, by our tests.", "With spin–orbit coupling a gap in r²SCAN+rVV10 is usually too narrow, so it needn't be nearer the real one than the gap without.", "The ground state's values with spin–orbit coupling are our DFT code's without it, plus the changes that VASP finds in r²SCAN, since our DFT code can't add it with our PAW files that hold 4f electrons in the core."], "caution": "The crystal's structure or ground state is in some doubt; see the notes after the results.", "structure": {"cell": {"a": 4.192, "b": 16.191, "c": 10.946}, "sites": [["Fr", "4c", 0, 0.2566, 0.25], ["Tm", "4a", 0, 0, 0], ["Hg", "4c", 0, 0.5502, 0.25], ["Se", "4c", 0, 0.9431, 0.25], ["Se", "8f", 0, 0.382, 0.5362]], "relaxed_in": "r²SCAN+rVV10", "starting_structure": "a guess, made by putting other elements into another crystal's structure, with its cell estimated from like compounds, by learned potentials and a fit to DFT's volumes"}, "values": {"electron_mass_mₑ": 0.26, "electron_masses_by_direction_mₑ": {"along c": 0.21, "along a": 0.24, "along b": 0.41}, "electron_density_of_states_mass_mₑ": 0.26, "effective_density_of_conduction_states_at_300_K_per_cm3": 3.3e+18, "conduction_bottom_at": "Γ", "distance_to_the_next_conduction_band_eV": 0.86, "hole_mass_mₑ": 0.67, "hole_masses_by_direction_mₑ": {"along a": 0.28, "along c": 1.2, "along b": 7.1}, "hole_density_of_states_mass_mₑ": 1.1, "effective_density_of_valence_states_at_300_K_per_cm3": 3e+19, "valence_top_at": "Γ", "distance_to_the_next_valence_band_eV": 0.06}, "ground_state": {"method": "r²SCAN+rVV10", "program": "our DFT code", "energy_above_hull_meV_per_atom": 1, "magnetic_order_without_4f_moments": "none"}, "notes_on_the_results": {"notes": ["The remaining notes are on the crystal's structure and ground state.", "The ground state's band edges weren't searched for again with spin–orbit coupling, so its gap with that may be too wide."]}, "run_times": {"this_property": ["Our DFT code, r²SCAN+rVV10 single point with band energies, 6 runs (12 atoms, 48 k-points): from 9 s (bands at 34 k-points) to 65 s (bands at 320 k-points) on 16 vCPUs, summing to 3.2 min.", "BoltzTraP2, band interpolation and Boltzmann transport (12 atoms, 5 bands, 605 irreducible k-points): 11 s on 4 vCPUs (Intel Xeon).", "Together these used 52 vCPU-minutes."]}}